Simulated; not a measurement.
{"material": "amorphous La₄₆Si₃₀Al₂₄ oxide", "family": "silicate, aluminate and oxynitride glasses", "design": {"Al": 24, "Mg": 0, "Sr": 0, "La": 46, "Y": 0, "Sc": 0, "Ta": 0, "Ti": 0, "nitrogen": 0}, "nominal_atomic_percent": {"La": 17.36, "Si": 11.32, "Al": 9.06, "O": 62.26}, "method": "One small cell of this glass, which a learned potential quenched from the melt. r²SCAN in the DFT code relaxed the atoms without spin, in a cell whose volume the potential had set, and HSE06 was run on the result. A gap lies between a cell's highest filled and lowest empty levels at Γ, so tail and defect states count. The formation energy is from the elements' crystals and O₂ and N₂ molecules, with no correction. The quench is many orders of magnitude faster than any real melt's, and the glass has no hydrogen or pores, so a deposited film may be denser or lighter. This composition may crystallise or unmix when it is really melted.", "check_against_measurements": "None of these values has been checked against measurements.", "atoms_in_the_cell": {"Al": 7, "La": 15, "O": 51, "Si": 9}, "shows_crystalline_order": false, "formation_energy_ev_per_atom": -3.365, "r2scan_gap_ev": 4.431, "hse06_gap_ev": 5.501, "relaxation": {"converged": true, "steps": 8, "energy_change_ev": -0.133, "largest_force_left_ev_per_angstrom": 0.055}, "structure_from_the_learned_potential": {"cubic_cell_side_angstrom": 10.646, "positions_angstrom": {"Al": [[6.977, 7.892, 8.502], [7.815, 8.396, 0.799], [6.893, 9.225, 3.669], [1.791, 7.43, 5.281], [6.06, 4.732, 5.149], [8.491, 0.612, 1.686], [0.807, 10.097, 2.636]], "La": [[4.087, 2.746, 7.156], [3.181, 4.407, 3.237], [6.457, 0.692, 9.455], [0.435, 8.117, 9.924], [10.267, 5.901, 7.109], [2.807, 1.261, 0.455], [4.275, 8.282, 0.142], [4.055, 6.67, 7.377], [2.541, 10.185, 7.871], [10.629, 3.238, 2.119], [9.425, 9.371, 6.348], [9.254, 6.9, 3.159], [1.792, 4.191, 9.574], [3.658, 10.23, 4.117], [5.771, 4.826, 10.371]], "O": [[2.708, 1.934, 8.788], [0.512, 9.014, 7.703], [6.355, 2.702, 8.015], [2.569, 7.001, 3.672], [6.678, 0.974, 1.293], [5.891, 8.493, 7.148], [2.0, 6.126, 6.436], [8.573, 7.597, 7.831], [6.03, 10.165, 4.913], [8.482, 2.053, 2.784], [8.774, 3.503, 7.0], [0.619, 3.627, 7.509], [7.843, 9.598, 2.17], [4.361, 4.318, 5.283], [9.38, 7.725, 0.735], [4.624, 6.006, 1.792], [5.703, 6.868, 9.251], [5.397, 8.403, 3.013], [2.202, 7.304, 0.897], [0.735, 5.68, 2.488], [5.003, 2.526, 0.158], [0.48, 5.984, 9.147], [7.049, 8.958, 9.975], [7.464, 10.502, 7.23], [6.98, 7.015, 1.599], [1.384, 2.743, 3.966], [0.004, 7.404, 5.218], [3.048, 8.125, 8.907], [8.123, 8.42, 4.559], [0.556, 8.35, 2.649], [6.625, 5.048, 6.776], [8.803, 0.664, 10.526], [4.417, 1.765, 2.664], [2.889, 8.747, 5.769], [0.826, 0.011, 9.965], [4.328, 10.416, 10.096], [2.274, 3.528, 1.278], [9.852, 1.388, 8.305], [0.979, 0.016, 4.307], [10.451, 1.679, 5.867], [8.744, 4.577, 2.891], [7.723, 4.594, 9.192], [0.134, 2.518, 10.504], [3.945, 4.691, 8.731], [2.493, 10.185, 2.093], [6.185, 6.059, 4.01], [10.298, 0.521, 1.955], [2.566, 1.266, 5.831], [6.404, 3.53, 2.048], [6.991, 3.389, 4.586], [4.857, 0.324, 7.132]], "Si": [[1.575, 7.081, 2.36], [1.188, 1.496, 4.99], [7.661, 3.403, 3.145], [7.368, 3.953, 7.762], [5.602, 2.121, 1.629], [10.11, 2.565, 7.209], [10.253, 1.1, 9.89], [6.065, 10.034, 6.568], [5.733, 6.808, 2.661]]}}, "structure_relaxed_by_dft": {"cubic_cell_side_angstrom": 10.646, "positions_angstrom": {"Al": [[6.981, 7.917, 8.486], [7.769, 8.423, 0.795], [6.872, 9.204, 3.693], [1.747, 7.375, 5.292], [6.082, 4.732, 5.139], [8.479, 0.605, 1.697], [0.803, 10.078, 2.646]], "La": [[4.085, 2.767, 7.166], [3.234, 4.338, 3.203], [6.421, 0.707, 9.455], [0.408, 8.123, 9.91], [10.2, 5.886, 7.144], [2.789, 1.291, 0.468], [4.275, 8.26, 0.099], [4.054, 6.672, 7.317], [2.544, 10.203, 7.906], [10.616, 3.261, 2.127], [9.465, 9.403, 6.338], [9.22, 6.931, 3.135], [1.8, 4.234, 9.581], [3.639, 10.178, 4.169], [5.85, 4.807, 10.274]], "O": [[2.726, 1.964, 8.787], [0.53, 9.044, 7.692], [6.344, 2.798, 8.114], [2.517, 6.921, 3.681], [6.65, 0.978, 1.303], [5.898, 8.534, 7.139], [1.966, 6.113, 6.481], [8.606, 7.673, 7.878], [6.033, 10.189, 4.912], [8.491, 2.058, 2.777], [8.772, 3.392, 6.958], [0.6, 3.627, 7.543], [7.795, 9.601, 2.184], [4.372, 4.407, 5.338], [9.339, 7.773, 0.742], [4.625, 5.963, 1.816], [5.723, 6.851, 9.198], [5.376, 8.367, 3.055], [2.212, 7.289, 0.906], [0.658, 5.688, 2.426], [5.017, 2.529, 0.114], [0.456, 5.995, 9.145], [6.969, 8.979, 9.985], [7.482, 10.549, 7.236], [6.95, 7.021, 1.574], [1.37, 2.672, 3.935], [10.613, 7.384, 5.227], [3.032, 8.097, 8.898], [8.118, 8.418, 4.565], [0.556, 8.337, 2.647], [6.744, 5.055, 6.726], [8.802, 0.681, 10.54], [4.397, 1.899, 2.625], [2.887, 8.685, 5.758], [0.83, 10.636, 10.012], [4.274, 10.413, 10.063], [2.277, 3.583, 1.274], [9.905, 1.366, 8.345], [0.969, 10.602, 4.34], [10.499, 1.636, 5.908], [8.743, 4.574, 2.982], [7.845, 4.67, 9.107], [0.192, 2.488, 10.546], [3.953, 4.699, 8.702], [2.496, 10.216, 2.135], [6.255, 6.034, 3.977], [10.276, 0.493, 1.998], [2.585, 1.246, 5.8], [6.463, 3.544, 1.981], [6.91, 3.329, 4.55], [4.877, 0.345, 7.132]], "Si": [[1.556, 7.056, 2.355], [1.195, 1.448, 4.981], [7.652, 3.393, 3.147], [7.424, 3.952, 7.732], [5.606, 2.166, 1.595], [10.136, 2.524, 7.24], [10.275, 1.09, 9.931], [6.094, 10.071, 6.569], [5.731, 6.787, 2.655]]}}, "run_times": ["a learned potential's quench at 7 K/ps in LAMMPS, 4 melts to a run, 4 runs (400 to 403 atoms): 3,767 to 4,272 s each on 4 vCPUs (AMD EPYC).", "a learned potential's quench of 6 small cells in LAMMPS (82 atoms): 249 s on 4 vCPUs (AMD EPYC).", "r²SCAN relaxation, 6 runs (77 to 82 atoms): 39 to 71 s each on 16 vCPUs (AMD EPYC, Intel Xeon).", "r²SCAN single point, 6 runs (77 to 82 atoms): 8 to 17 s each on 16 vCPUs (AMD EPYC, Intel Xeon).", "HSE06 single point, 6 runs (77 to 82 atoms): 15 to 27 s each on 16 vCPUs (AMD EPYC, Intel Xeon)."]}